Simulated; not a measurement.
{"property": "nucleation of a metal on a surface: a small cluster, flat against heaped", "metal": "Mo", "atoms": 6, "substrate": "α-cristobalite SiO₂(101) with 4.9 Cl per nm²", "series": ["Mo clusters on α-cristobalite SiO₂(101) with 4.9 Cl per nm², by the number of atoms", "Clusters of 6 atoms on α-cristobalite SiO₂(101) with 4.9 Cl per nm², by the metal", "Clusters of 6 Mo atoms, by the substrate"], "slab": "The slab was cut from the bulk crystal, with two sheets of tetrahedra. Its lowest layers are held at the bulk's places, and their cut bonds are capped with H. Its top was annealed with the learned potential PET-MAD-S 1.6, and r²SCAN+rVV10 then chose among several forms. Its cell has 104 atoms.", "method": "Plane-wave PAW DFT, with a dipole correction, a 2×2 k-mesh and 0.03 eV of Gaussian smearing, from which the energies are extrapolated to none. r²SCAN+rVV10 (cutoff 570 eV) chose the structures. PBEsol (510 eV) and rev-vdW-DF2 (510 eV) relaxed those again wherever they give a value, with no wider search. All are on r²SCAN+rVV10's lattice. HSE06+D3(BJ) (510 eV) gives single points on r²SCAN+rVV10's structures. In the DFT code each final energy had a search for lower electronic states with collinear spins, which doesn't try every magnetic order. There is no spin–orbit, zero-point or thermal term, and no vibrations were calculated. The free atom is in each method's lowest state, which needn't be the real atom's.", "search": "The learned potentials PET-MAD-S v1.6.0 and PET-OMat-S v1.0.0 (with D3) and a third one relaxed 546 random, grown and altered starts, and any that split or came within 4.3 Å of its periodic image was dropped. r²SCAN+rVV10 at 450 eV on a 1×1 k-mesh shifted off Γ began to relax 16 of their low structures, and went on with 4, of which 2 had the full settings. A potential also chose some of the relaxations' steps, but every structure here ends on DFT's own forces (at most 0.06 eV/Å, or 0.08 in the other relaxed methods).", "definitions": "A cluster is heaped if an atom sits on top of others, or stands over 1.2 Å above one and clearly further from the slab, so an upright one counts. Any other is called flat, and can be tilted, puckered or even three-dimensional. Either may be a saddle. One under which a bond of the slab has parted counts apart, as reacted. Reactions, alloying and defects weren't searched for. But for their difference, the energies are of the lower of flat and heaped, and a positive binding is a gain.", "known_errors": "This method missed our own marks against measurements. In r²SCAN+rVV10, dimers' binding on metals had a median error of 47% (0.09 eV; always guessing the measured median gives 34%), too strong in 6 of 14, with the right sign in 10 of 11 changes over 0.1 eV. Lone atoms' binding, nearly all on metals, had a median error of 26% (0.53 eV; always guessing the measured median gives 15%), too strong in 21 of 26, with the right sign in 48 of 62 changes over 0.1 eV. Whether the flat cluster of six is the lower gave the observed wetting in 50 of 59 pairs, and wrongly said 'wets' in 9 and 'does not wet' in 0, while guessing that metals alone are wetted gets 50. No nitride, silica or passivated face was among these. A search of twice the effort from another seed, on 25 random pairs of this sort, ended over 0.1 eV lower for 8 of 129 structures and as much higher for 1 (by at most 1.2 eV, or 11% of that one's binding against free atoms). It found 6 forms that the first hadn't, and missed 3. With a denser mesh (and a metal one layer thicker) or a wider sheet, the binding per atom of 12 clusters of four against free atoms moved by at most 0.09 eV (2%). Heaped less flat moved by at most 0.11 eV (10% of its mean size), but for one case whose new search missed the lowest heap, by 2.0 eV.", "doubts": ["Some of these results are doubtful; see the notes after them."], "energies_eV": {"binding per atom, against lone adatoms": {"r²SCAN+rVV10": 2.57, "PBEsol": 3.9, "rev-vdW-DF2": 3.52, "HSE06+D3(BJ)": 2.21}, "binding of the last atom, against a lone adatom": {"r²SCAN+rVV10": 4.09, "PBEsol": 5.48, "rev-vdW-DF2": 4.98}, "energy per atom over the bulk metal": {"r²SCAN+rVV10": 3.18, "PBEsol": 3.12, "rev-vdW-DF2": 3.01}, "binding per atom, against free atoms": {"r²SCAN+rVV10": 2.81, "PBEsol": 4.0, "rev-vdW-DF2": 3.75, "HSE06+D3(BJ)": 2.61}, "binding against two clusters, of 4 and 2 atoms": {"r²SCAN+rVV10": 4.31, "PBEsol": 4.84, "rev-vdW-DF2": 4.32, "HSE06+D3(BJ)": 3.8}, "binding against two clusters, of 3 and 3 atoms": {"r²SCAN+rVV10": 6.9, "PBEsol": 7.62, "rev-vdW-DF2": 7.06}}, "agreement_on_the_sign": {"binding per atom, against lone adatoms": "all 4 methods agree"}, "forms_not_found": {"flat": "Of the flat structures that r²SCAN+rVV10 followed, 1 became heaped."}, "reacted_over_the_lowest_intact_in_r²SCAN+rVV10_eV": -2.68, "structures_in_r²SCAN+rVV10": {"surface_cell_ang": [[12.86, 0.0], [-2.05, 12.69]], "heaped": {"shape": "three-dimensional", "raised_atoms": 3, "distances_between_neighbours_ang": [2.19, 2.3, 2.3, 2.31, 2.33, 2.48, 2.48, 2.66, 2.68, 2.69, 2.69, 2.77], "each_atom's_nearest_in_the_slab_ang": ["Cl 2.65", "Cl 2.57", "Cl 2.63", "Cl 4.47", "Cl 4.32", "Cl 5.11"], "heights_over_the_clean_slab's_highest_atom_but_H_ang": [1.47, 1.07, 1.55, 2.94, 2.85, 3.91], "largest_move_of_a_slab_atom_but_H_ang": 0.34, "bader_charge_e": 0.15, "atoms'_Hirshfeld_moments_muB": [0.0, 0.0, 0.0, 0.0, 0.0, 0.0], "moment_of_the_cell_muB": 0.0, "highest_filled_and_lowest_empty_level_on_the_mesh_from_the_vacuum_eV": [-3.39, -2.4], "binding_within_the_cluster_lifted_off_and_frozen_eV": 15.2, "binding_of_that_frozen_cluster_to_the_slab_eV": 1.64, "distance_to_its_periodic_image_ang": 9.7, "atoms_from_its_middle_ang": ["Mo -1.57 -0.16 -0.83", "Mo 0.84 0.90 -1.23", "Mo 0.07 -1.62 -0.75", "Mo 1.60 -0.26 0.64", "Mo -0.47 1.59 0.55", "Mo -0.47 -0.46 1.61"], "nearest_slab_atoms_ang": ["Cl 2.04 2.51 -2.84", "Cl 0.08 -3.73 -2.32", "Cl -3.74 -0.46 -2.32"]}, "reacted": {"shape": "three-dimensional", "distances_between_neighbours_ang": [2.24, 2.28, 2.31, 2.34, 2.38, 2.51, 2.52, 2.53, 2.72, 2.82, 2.83, 2.91], "each_atom's_nearest_in_the_slab_ang": ["Cl 4.17", "Cl 2.70", "Cl 2.33, Si 2.53", "Cl 4.15", "O 2.64, Si 2.67, Cl 2.77", "O 2.30"], "heights_over_the_clean_slab's_highest_atom_but_H_ang": [2.4, 1.07, 0.94, 2.59, 0.12, 0.18], "slab_bonds_parted": {"Cl–Si": 1}, "largest_move_of_a_slab_atom_but_H_ang": 2.63, "bader_charge_e": 1.41, "atoms'_Hirshfeld_moments_muB": [0.0, 0.0, 0.0, 0.0, 0.0, 0.0], "moment_of_the_cell_muB": 0.0, "highest_filled_and_lowest_empty_level_on_the_mesh_from_the_vacuum_eV": [-3.87, -2.64], "distance_to_its_periodic_image_ang": 9.9, "atoms_from_its_middle_ang": ["Mo 1.06 -0.73 1.18", "Mo 0.50 1.70 -0.14", "Mo -0.76 -1.69 -0.28", "Mo -0.87 0.47 1.37", "Mo -1.40 0.36 -1.10", "Mo 1.47 -0.11 -1.04"], "nearest_slab_atoms_ang": ["O 1.22 -0.77 -3.23", "Cl -1.96 -3.52 0.52", "Si -0.32 -1.42 -2.75", "O -1.48 -0.46 -3.61", "Cl 1.00 3.84 -1.70", "Cl -4.08 1.06 -1.19", "Cl 4.25 0.38 -1.70", "Si 1.92 0.22 -4.27", "O 2.01 1.75 -3.70", "O -2.65 2.67 -3.09"]}}, "states_in_HSE06+D3(BJ)": {"heaped": {"moment_of_the_cell_muB": 0.0, "highest_filled_and_lowest_empty_level_on_the_mesh_from_the_vacuum_eV": [-3.56, -2.14]}, "clean slab": {"band_edges_from_the_vacuum_on_a_2x2_mesh_through_Gamma_eV": [-9.26, -1.52]}}, "lone_adatom": {"binding_against_the_free_atom_eV": {"r²SCAN+rVV10": 0.24, "PBEsol": 0.11, "rev-vdW-DF2": 0.24, "HSE06+D3(BJ)": 0.4}, "in_r²SCAN+rVV10": {"each_atom's_nearest_in_the_slab_ang": ["Cl 3.55"], "heights_over_the_clean_slab's_highest_atom_but_H_ang": [1.04], "largest_move_of_a_slab_atom_but_H_ang": 0.08, "bader_charge_e": 0.09, "atoms'_Hirshfeld_moments_muB": [5.7], "moment_of_the_cell_muB": 6.0, "highest_filled_and_lowest_empty_level_on_the_mesh_from_the_vacuum_eV": [-4.47, -1.97]}}, "free_atom's_unpaired_electrons": {"r²SCAN+rVV10": 6.0, "PBEsol": 6.0, "rev-vdW-DF2": 6.0, "HSE06+D3(BJ)": 6.0}, "bulk_metal_cohesive_energy_eV": {"r²SCAN+rVV10": 5.99, "PBEsol": 7.12, "rev-vdW-DF2": 6.76}, "clean_slab_in_r²SCAN+rVV10": {"band_edges_from_the_vacuum_on_a_2x2_mesh_through_Gamma_eV": [-8.56, -1.8]}, "other_runs": "Those of the lone adatom, the clean slab and the other references are in this pair's record of two atoms, and each smaller cluster's in its own.", "notes_on_the_results": {"doubts": ["With 1, 2, 3, 4, 5 and 6 Mo a reacted structure lies lower in r²SCAN+rVV10, so the intact ones that the energies use are only metastable."]}, "run_times": ["relaxations with a learned potential, and not DFT, 4 runs (110 atoms): 2 to 23 s each on one shared H100.", "search for a cluster's structures on the learned potential PET-MAD-S v1.6.0 (110 atoms): 868 s on 8 vCPUs (Intel Xeon).", "search for a cluster's structures on the learned potential PET-OMat-S v1.0.0 (110 atoms): 827 s on 8 vCPUs (Intel Xeon).", "r²SCAN+rVV10 points of a first look at a cluster (first steps chosen on PET-OMat-S v1.0.0, corrected to them), in the DFT code, 4 runs (110 atoms): 339 to 1,061 s each on 8 vCPUs (Intel Xeon).", "r²SCAN+rVV10 points of a first look at a cluster, in the DFT code, 8 runs (110 atoms): 286 to 1,048 s each on 8 vCPUs (AMD EPYC, AMD EPYC 9755, Intel Xeon).", "r²SCAN+rVV10 points of a first look at a cluster (first steps chosen on PET-MAD-S v1.6.0, corrected to them), in the DFT code, 4 runs (110 atoms): 561 to 944 s each on 8 vCPUs (AMD EPYC 9755, Intel Xeon).", "r²SCAN+rVV10 points that relax a cluster (first steps chosen on PET-MAD-S v1.6.0, corrected to them), in the DFT code, 2 runs (110 atoms): 1,902 to 2,442 s each on 8 vCPUs (AMD EPYC 9755).", "r²SCAN+rVV10 points that relax a cluster, in the DFT code, 2 runs (110 atoms): 226 to 1,426 s each on 8 vCPUs (AMD EPYC 9755).", "r²SCAN+rVV10 points that relax a cluster, with the search for lower states, in the DFT code (110 atoms): 441 s on 16 vCPUs (AMD EPYC).", "r²SCAN+rVV10 points that relax a cluster, with the search for lower states (first steps chosen on PET-MAD-S v1.6.0, corrected to them), in the DFT code (110 atoms): 639 s on 16 vCPUs (Intel Xeon).", "PBEsol points that relax a cluster, with the search for lower states, in the DFT code (110 atoms): 211 s on 16 vCPUs (AMD EPYC).", "rev-vdW-DF2 points that relax a cluster, with the search for lower states, in the DFT code (110 atoms): 289 s on 16 vCPUs (Intel Xeon 6975P-C).", "HSE06+D3(BJ) single point of a cluster on its slab, with the search for lower states, in the DFT code (110 atoms): 3,299 s on 32 vCPUs (AMD EPYC 9755).", "r²SCAN+rVV10 single points of a cluster lifted off its slab, with the search for lower states, in the DFT code (6 atoms): 255 s on 8 vCPUs (Intel Xeon)."]}